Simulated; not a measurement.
{"reaction": "SiH2(OCH3)2 + BH3 → SiH3OCH3 + BH2OCH3", "what": "Exchange of ligands in the gas: CH3O on Si changes places with H on the B of BH3.", "about": "One reaction of two uncharged molecules in the gas. The first is a precursor for atomic layer or chemical vapour deposition, a fragment of one or the product of its earlier exchanges, and the other a co-reactant, etchant, by-product or radical that it may meet. Such reactions run where doses overlap, and are only analogues of those on a surface. The reaction was listed by rule, so the same pair may react faster in another way, and its molecules may never have been made. Each is taken as a monomer, though some, such as BH3 and many of Al's, dimerise. Formulas show which atoms are joined, and no multiple bonds.", "method": {"program": "PySCF 2.15.1, in Gaussian basis sets with density fitting. Elements beyond Kr have scalar-relativistic core potentials, and lighter ones no relativity.", "search": "The learned potential OrbMol-v2 searched each molecule's shapes, conformers and spins. It sought the path from random guesses with the bonds half made, and by drawing the free molecules together, and followed each saddle down on both sides. Isomers of one complex are taken to interconvert freely.", "structures": "The lowest few forms of each molecule and the lowest path's saddles were relaxed in ωB97X-D3(BJ), in def2-TZVP with def2-SVP on C and H. So were that path's intermediates, and the reactants' complex and the deepest one where the potential binds them by over 34 kJ/mol, in one whole spin. That functional also gave the harmonic vibrations (by finite differences), the dipoles, the Mayer bond orders and the Hirshfeld charges, whose free atoms are spherical, spin-restricted Hartree–Fock ones.", "energies": "Single points on those structures in def2-TZVPD, with no counterpoise correction. ωB97M-V is the main method, and each molecule has the spin that is lowest in it. Open shells are unrestricted, and so is a singlet saddle, pair's complex or molecule with a partly filled d shell, where ωB97X-D3(BJ) finds that lower. Those states were tested for stability only in that functional, from which the others start. The d⁰ molecules of Cr, Ru and Os were tested too, unless a doubt says otherwise, but are taken as open shells only where all four functionals prefer that by 8 kJ/mol or more, since exact exchange favours it. Other singlet molecules are restricted and untested. r²SCAN has no exact exchange, and usually puts barriers too low. Spin–orbit coupling is left out, but for the levels of free O, OH and halogen atoms, which are from separate first-order PBE0 runs in our DFT code.", "CCSD(T)": "On restricted Hartree–Fock orbitals with a frozen core, in def2-TZVPP, plus MP2's change on going to def2-QZVPP. It isn't extrapolated to a complete basis. Transition metals' outer s and p shells, and the d shells of Ga to Br and In to I, are correlated in these valence bases with no counterpoise correction, which overbinds their saddles and complexes (by up to 26 kJ/mol, or 39%, in a few tests in MP2).", "thermal_terms": "Ideal gases at 1 bar, of rigid rotors with unscaled harmonic vibrations, each in one conformer. The entropy of modes under about 100 cm⁻¹ is damped by Grimme's formula. All the methods share these terms.", "rates": "Transition-state theory from the free reactants over each saddle, with Eckart's tunnelling. That is in series with their meeting, as hard spheres 5 Å across, and with the products' parting, by detailed balance with such a meeting (or for a single product, with its falling apart at kT/h). They're forward rates, in the limit of high pressure, with any complex in a steady state. An error of 10 kJ/mol changes one eightfold at 300 °C. The shared entropies' error can be tenfold too, and isn't in the spread."}, "known_errors": ["Against measurements on small molecules, ωB97M-V missed three of our five marks. Its reaction enthalpies are off by 7 kJ/mol on average (8%) in 27 cases with no transition metal, which passed, and by 20 (24%) in 14 with one, which missed. Its 16 rates of abstraction are off threefold on average, which passed. Its 12 other rates are off twentyfold, and their changes between like cases by 106%, which missed. The worst are its only two of transition metals: Ti(NMe2)4 with NH3 is ten million times too slow, for no known reason, and Fe(CO)4 with H2, which changes spin, 20,000 times too fast. Its 20 activation energies are off by 7 kJ/mol (42%), which missed. In that order CCSD(T), which lacks that Ti case, is off by 6%, 16%, elevenfold, eightfold and 21%. Four more cases have no calculated rate. Nearly all the rates are of silanes and germanes, and none is of Mo, W, Ru, Rh or Ir, nor of an exchange between centres, a silylation, an addition to an oxo or a transfer of O.", "In 47 random cases with a rate, most of them small, a separate search from other random starts gave one over ten times higher in 1 (2%), by 300,000 times, and over ten times lower in 2.", "DFT refines only the potential's lowest saddle for a stage, unless that fails. "], "molecules": {"SiH2(OCH3)2": {"spin": "singlet", "reacting_bonds": ["Si–O 1.64 Å, order 1.16"], "charges_e": ["Si +0.44"], "dipole_D": 1.22, "symmetry_number": 2}, "BH3": {"spin": "singlet", "reacting_bonds": ["B–H 1.20 Å, order 0.98"], "charges_e": ["B +0.18"], "dipole_D": 0.0, "symmetry_number": 6}, "SiH3OCH3": {"spin": "singlet", "reacting_bonds": ["Si–H 1.48 Å, order 0.96"], "charges_e": ["Si +0.38"], "dipole_D": 1.22, "symmetry_number": 1}, "BH2OCH3": {"spin": "singlet", "reacting_bonds": ["B–O 1.34 Å, order 1.38"], "charges_e": ["B +0.19"], "dipole_D": 1.76, "symmetry_number": 1}}, "reaction_enthalpy_at_298_K_kJ_mol": {"ωB97M-V": -41.6, "PW6B95-D3(BJ)": -48.0, "PBE0-D3(BJ)": -48.0, "r²SCAN-D4": -44.8, "CCSD(T)": -39.4, "range": "8.6 kJ/mol, 19% of their mean size", "signs": "agree"}, "of_which_zero_point_kJ_mol": 5.8, "reaction_entropy_at_298_K_J_mol_K": 17.2, "ωB97M-V_reaction_free_energy_at_1_bar_kJ_mol": {"100 °C": -48.5, "200 °C": -50.9, "300 °C": -53.4, "400 °C": -55.9}, "paths": [{"whole_spin": "singlet", "tries": 240, "path": "The lowest found. A lower one may exist.", "stages": [{"saddle_between": "the reactants' complex and the products' complex, by descents in DFT", "imaginary_mode_cm-1": "116i", "enthalpy_over_the_free_reactants_at_298_K_kJ_mol": {"ωB97M-V": -14.0, "PW6B95-D3(BJ)": -25.8, "PBE0-D3(BJ)": -31.2, "r²SCAN-D4": -26.1, "CCSD(T)": -7.6, "range": "23.6 kJ/mol, 113% of their mean size", "signs": "agree"}, "of_which_zero_point_kJ_mol": 16.5, "entropy_at_298_K_J_mol_K": -163.8, "parting": ["Si–O 2.17 Å, order 0.34", "B–H 1.42 Å, order 0.40"], "forming": ["Si–H 1.58 Å, order 0.56", "B–O 1.46 Å, order 0.89"], "other_bonds_between_the_two": ["Si–B 2.35 Å, order 0.22"], "charge_on_the_first_reactants_atoms_e": 0.1, "structure_Å": "C 0.00 0.00 0.00; H 0.44 -0.48 -0.88; H 0.24 -0.59 0.90; H 0.43 1.01 0.11; O -1.41 0.06 -0.18; Si -2.19 1.67 -1.40; H -0.78 1.78 -1.81; H -3.10 0.60 -1.86; O -2.82 3.07 -2.00; C -4.20 3.36 -1.92; H -4.82 2.50 -2.23; H -4.48 3.64 -0.88; H -4.43 4.21 -2.58; B -2.17 0.83 0.80; H -3.29 0.44 0.97; H -2.39 2.06 0.12; H -1.56 1.28 1.73"}], "lowest_complexes_found": [{"what": "the reactants' complex", "enthalpy_over_the_free_reactants_at_298_K_kJ_mol": {"ωB97M-V": -74.8, "PW6B95-D3(BJ)": -77.9, "PBE0-D3(BJ)": -79.6, "r²SCAN-D4": -78.1, "range": "4.8 kJ/mol, 6% of their mean size", "signs": "agree"}, "entropy_at_298_K_J_mol_K": -152.0, "parting": ["Si–O 1.69 Å, order 0.90", "B–H 1.22 Å, order 0.92"], "forming": ["Si–H 2.64 Å, order 0.05", "B–O 1.64 Å, order 0.51"], "charge_on_the_first_reactants_atoms_e": 0.33}]}], "rates": {"°C": [100, 200, 300, 400], "log10_rate_constant_cm3_per_molecule_and_s": {"ωB97M-V": [-13.0, -13.2, -13.3, -13.3], "PW6B95-D3(BJ)": [-11.3, -11.9, -12.2, -12.4], "PBE0-D3(BJ)": [-10.6, -11.3, -11.7, -12.0], "r²SCAN-D4": [-11.3, -11.8, -12.2, -12.4], "CCSD(T)": [-13.9, -13.9, -13.8, -13.8], "range": [3.3, 2.6, 2.1, 1.8]}, "ωB97M-V_log10_chance_per_collision": [-3.8, -4.0, -4.2, -4.2], "ωB97M-V_limited_at_300_°C_by": "a saddle", "ωB97M-V_tunnelling_factor_at_the_highest_saddle": [1.0, 1.0, 1.0, 1.0]}, "doubts": ["Some of these results are doubtful; see the notes after them."], "notes_on_the_results": {"doubts": ["Its highest saddle lies below the free reactants in electronic energy, where transition-state theory overstates the rate. No barrier was sought on the way into the complex before it."]}, "run_times": ["search over shapes, conformers and spins, with the learned potential OrbMol-v2, 4 runs (4 to 13 atoms): 12 to 36 s each on 4 vCPUs (AMD EPYC).", "ωB97X-D3(BJ) relaxations and vibrations, and single points in four functionals, in PySCF (13 atoms): 249 s on 8 vCPUs (Intel Xeon).", "ωB97X-D3(BJ) relaxations and vibrations, and single points in four functionals, in PySCF, 3 runs (4 to 9 atoms): 14 to 119 s each on 4 vCPUs (AMD EPYC, Intel Xeon).", "search for a reaction's path, with the learned potential OrbMol-v2, 2 runs (17 atoms): 397 to 835 s each on 16 vCPUs (AMD EPYC, Intel Xeon).", "ωB97X-D3(BJ) saddle search and vibrations, and single points in four functionals, in PySCF (17 atoms): 2,640 s on 8 vCPUs (AMD EPYC).", "ωB97X-D3(BJ) relaxation of a complex, its vibrations, and single points in four functionals, in PySCF (17 atoms): 536 s on 8 vCPUs (AMD EPYC).", "CCSD(T) in a triple-zeta basis, and MP2 in that and a quadruple-zeta one, in PySCF (17 atoms): 1,992 s on 16 vCPUs (Intel Xeon).", "CCSD(T) in a triple-zeta basis, and MP2 in that and a quadruple-zeta one, in PySCF (13 atoms): 562 s on 8 vCPUs (AMD EPYC).", "CCSD(T) in a triple-zeta basis, and MP2 in that and a quadruple-zeta one, in PySCF, 3 runs (4 to 9 atoms): 5 to 110 s each on 4 vCPUs (AMD EPYC, Intel Xeon)."]}